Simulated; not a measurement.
{"material": "I-42d SiO₂(101) on R-3m YOF(0001)", "family": "junctions of semiconductors and insulators", "design": {"substrate": "YOF", "film": "SiO2 I-42d", "fit": 1}, "method": "One abrupt interface between two stoichiometric slabs in vacuum, at 0 K, with the film strained to the substrate. Indices are on the axes of each space group's standard setting. Each crystal was relaxed beforehand in r²SCAN+rVV10 in VASP. The learned potential PET-MAD ranked its faces and endings, and with D3 chose the arrangement, and but for magnetic metals and some other magnets set the film's thinning and inner displacements and each slab's far face, which DFT holds as they are. r²SCAN+rVV10 in our DFT code (PAW, 480 eV, dipole correction) relaxed up to 6 Å on each side of the interface, and the same atoms of each slab alone, for up to three pairs of endings. The values are those of the pair with the highest work of separation less the cost of its two cuts, which is the potential's less what the bare slabs gain in DFT. Band edges are those of the unstrained bulk crystals in HSE06, plus any spin–orbit shift from r²SCAN in VASP, lined up by the atoms' potentials in each slab's middle, and followed to the interface along any field there.", "check_against_measurements": {"summary": "The valence offsets were compared with published measurements on 103 pairs, whatever face was measured, and the conduction offsets on 40, many of them derived from measured gaps. They were 0.91 and 0.93 eV off (root mean square). Half of the valence offsets were within 0.38 eV, but 19 missed by over 1 eV, and the worst by 3.9 eV. Sorted afterwards, those with a face that is said to be made neutral by a partly filled plane, or with a warning of a field, did no better than predicting no change, and those with a gap of over 6 eV were about 1.2 eV off. The work and the dipole are unchecked. About a fifth of the library was added after this comparison: most of its magnets, ordered alloys and semimetals, every crystal of over 24 atoms, and those with Pr, Nd or a noble gas.", "properties": {"valence offset": {"bar": "missed, with a mean error in a change of 0.92 eV, against a bar of 0.35 and 1.76 for predicting no change", "least_change_taken_as_resolved": "0.95 eV"}, "conduction offset": {"bar": "missed, with a mean error in a change of 0.70 eV, against a bar of 0.35 and 1.42 for predicting no change", "least_change_taken_as_resolved": "0.95 eV"}}}, "known_limit": "Our DFT code often warns that a k-mesh, which is shifted off Γ, lacks the crystal's symmetry. For 107 bulk crystals with that warning, the HSE06 gaps were within 0.1 eV of VASP's. Its effect on the slabs is untested.", "warnings": ["Nothing tests how far the two crystals would react in time, or whether this interface could be grown. Other faces, endings or oxygen contents can give very different values."], "caution": "Some of these results are doubtful; see the notes after them.", "substrate": {"formula": "YOF", "space_group": "R-3m", "lattice_lengths_A": [3.786, 3.786, 18.832], "face": "(0001)", "cells_in_the_ending": 1, "outer_planes_before_relaxing": "F, Y at 1.0 Å, O at 1.6 Å", "on_the_relaxed_bare_face": "each element's outermost atom lies at a depth of 0.0 Å for F, 1.1 Å for Y and 1.6 Å for O", "hse06_gap_eV": 6.66, "r2scan_rvv10_gap_without_spin_orbit_coupling_eV": 5.47, "spin_orbit_coupling_included": true, "bare_ionisation_energy_eV": 7.53, "bare_electron_affinity_eV": 0.87}, "film": {"formula": "SiO2", "space_group": "I-42d", "lattice_lengths_A": [4.886, 4.886, 7.298], "face": "(101)", "cells_in_the_ending": 2, "outer_planes_before_relaxing": "O, Si₂O₂ at 1.6 Å, O₂ at 2.0 Å, Si₂O₂ at 2.5 Å", "on_the_relaxed_bare_face": "each element's outermost atom lies at a depth of 0.0 Å for O and 1.2 Å for Si", "note": "The lattice lengths are the unstrained crystal's, and the bare levels the strained film's.", "hse06_gap_eV": 7.83, "r2scan_rvv10_gap_without_spin_orbit_coupling_eV": 6.53, "spin_orbit_coupling_included": false, "bare_ionisation_energy_eV": 9.95, "bare_electron_affinity_eV": 2.13}, "fit": "4 cells of SiO₂(101) on 7 of YOF(0001), with [1-1-1] along [41-50], in 86.9 Å² and 246 atoms; the film is strained by +2.5% and −1.2% in the plane and +0.1% along its normal", "values": {"valence_offset_eV": -1.02, "conduction_offset_eV": 0.15, "work_of_separation_J_per_m2": 0.38, "shortest_distance_across_A": 1.63, "interface_dipole_eV": 1.4, "alignment": "between types I and II, as the two conduction edges are nearly level"}, "standard_errors": {}, "definitions": {"valence_offset_eV": "The film's valence edge less the substrate's.", "conduction_offset_eV": "The film's conduction edge less the substrate's.", "work_of_separation_J_per_m2": "The energy to part the interface into two relaxed slabs, with the film still strained.", "shortest_distance_across_A": "The shortest distance between an atom of the substrate and one of the film.", "interface_dipole_eV": "How far joining raises the film's levels against the substrate's, from where a common vacuum level puts them."}, "search": ["the learned potential PET-MAD, with D3's dispersion, relaxed 64 placings of 2 pairs of endings, and has a work of separation of 1.71 J/m² for this one", "YOF ends, before relaxing and in one cell of its face, in F, Y at 1.0 Å, O at 1.6 Å", "SiO₂(101) is made neutral by a partly filled outer plane, and ends, before relaxing and in 2 cells of its face, in O, Si₂O₂ at 1.6 Å, O₂ at 2.0 Å, Si₂O₂ at 2.5 Å"], "other_endings": ["in the same DFT with SiO₂ ending in O, O at 0.4 Å, Si₂O at 0.9 Å, O₂ at 2.5 Å, which ranks 0.46 J/m² behind: valence offset −1.18 eV, conduction offset −0.01 eV, dipole +3.16 eV and work of separation 1.00 J/m², with a bare ionisation energy of 11.87 eV for SiO₂ and Si–F nearest across (its joined cell's furthest atom, of O, moved 2.32 Å; less sure, for states deep in a bare slab's gap, a rearranged joined cell and a rearranged bare slab)"], "bonding": "shortest distance across 1.63 Å (Si–F, the film's atom first); contacts within 1.17 times their covalent radii and 0.7 Å of both atoms' shortest: Si–F 2.3 per nm² at 1.63–1.65 Å, O–Y 2.3 per nm² at 2.10–2.14 Å", "structure": {"cell_A": [[-1.893, 9.836, 0.0], [-7.572, -6.558, 0.0], [0.0, 0.0, 53.76]], "symbols": "F Y O O Y F F Y O O Y F F Y O O Y F F Y O O Y F F Y O O Y F F Y O O Y F F Y O O Y F F Y O O Y F F Y O O Y F F Y O O Y F F Y O O Y F F Y O O Y F F Y O O Y F F Y O O Y F F Y O O Y F F Y O O Y F F Y O O Y F F Y O O Y F F Y O O Y F F Y O O Y F F Y O O Y F O Si Si O O O O O O Si Si O O Si Si O O O O O O Si Si O O Si Si O O O O O O Si Si O O Si Si O O O O O O Si Si O O Si Si O O O O O O Si Si O O Si Si O O O O O O Si Si O O Si Si O O O O O O Si Si O O Si Si O O O O O O Si Si O O Si Si O O O O O O Si Si O O Si Si O O O O O O Si Si O", "substrate_atoms": 126, "positions_from_the_learned_potential_A": [[-3.78, -2.18, 7.41], [-5.68, -1.09, 8.47], [-5.68, -3.28, 9.04], [-5.68, -1.09, 10.73], [-7.57, 0.0, 11.29], [-3.79, -2.19, 12.35], [-3.79, -0.0, 13.7], [-3.79, -2.19, 14.75], [-5.68, -1.09, 15.31], [-3.79, -2.19, 17.02], [-5.68, -1.09, 17.58], [-5.68, -3.28, 18.62], [-5.69, -1.09, 20.0], [-7.52, 0.02, 21.03], [-3.82, -2.24, 21.55], [-3.65, -0.11, 23.24], [-3.89, -2.23, 23.8], [-5.66, -1.17, 24.87], [-5.68, 1.1, 7.41], [-7.57, 2.19, 8.47], [-7.57, 0.0, 9.04], [-7.57, 2.19, 10.73], [-0.0, 0.0, 11.29], [-5.68, 1.09, 12.35], [-5.68, 3.28, 13.7], [-5.68, 1.09, 14.75], [-7.57, 2.19, 15.31], [-5.68, 1.09, 17.02], [-7.57, 2.19, 17.58], [-7.57, 0.0, 18.62], [-7.54, 2.18, 20.03], [-9.45, 3.29, 21.09], [-5.58, 1.08, 21.64], [-5.73, 3.17, 23.51], [-5.5, 0.98, 23.92], [-7.34, 0.64, 25.97], [-1.89, 1.1, 7.41], [-3.79, 2.19, 8.47], [-3.78, 0.0, 9.04], [-3.79, 2.19, 10.73], [-5.68, 3.28, 11.29], [-1.89, 1.09, 12.35], [-1.89, 3.28, 13.7], [-1.89, 1.09, 14.75], [-3.79, 2.19, 15.31], [-1.89, 1.09, 17.02], [-3.79, 2.19, 17.58], [-3.79, 0.0, 18.62], [-3.77, 2.19, 20.02], [-5.7, 3.27, 21.14], [-1.83, 1.12, 21.64], [-2.02, 3.31, 23.29], [-1.89, 1.22, 23.92], [-3.71, 1.37, 25.23], [-3.78, 4.38, 7.41], [-5.68, 5.46, 8.47], [-5.68, 3.28, 9.04], [-5.68, 5.47, 10.73], [-5.68, -3.28, 11.29], [-3.79, 4.37, 12.35], [-3.79, 6.56, 13.7], [-3.79, 4.37, 14.75], [-5.68, 5.46, 15.31], [-3.79, 4.37, 17.02], [-5.68, 5.46, 17.58], [-5.68, 3.28, 18.62], [-5.72, 5.44, 19.99], [-5.72, -3.31, 21.02], [-3.87, 4.42, 21.64], [-3.78, 6.71, 23.34], [-3.83, 4.49, 24.01], [-5.69, 5.61, 24.86], [-7.57, 4.38, 7.41], [-7.57, -4.37, 8.47], [-9.46, 3.28, 9.04], [-7.57, -4.37, 10.73], [-1.89, 3.28, 11.29], [-7.57, 4.37, 12.35], [-5.68, -3.28, 13.7], [-7.57, 4.37, 14.75], [-7.57, -4.37, 15.31], [-7.57, 4.37, 17.02], [-7.57, -4.37, 17.58], [-9.47, 3.28, 18.62], [-7.58, -4.37, 20.01], [-1.96, 3.31, 21.06], [-7.59, 4.34, 21.66], [-5.75, -3.27, 23.25], [-7.59, 4.48, 24.05], [-7.71, -4.17, 24.84], [-7.57, -2.18, 7.41], [-1.89, 5.46, 8.47], [-1.89, 3.28, 9.04], [-1.89, 5.47, 10.73], [-3.79, 6.56, 11.29], [-7.57, -2.19, 12.35], [-7.57, -0.0, 13.7], [-7.57, -2.19, 14.75], [-1.89, 5.46, 15.31], [-7.57, -2.19, 17.02], [-1.89, 5.46, 17.58], [-1.89, 3.28, 18.62], [-1.91, 5.47, 20.01], [-3.81, 6.56, 21.03], [-7.62, -2.16, 21.62], [-7.49, 0.1, 23.29], [-7.62, -2.15, 23.84], [-1.8, 5.56, 24.8], [-1.89, 7.65, 7.41], [-1.89, -1.09, 8.47], [-3.78, 6.56, 9.04], [-1.89, -1.09, 10.73], [-3.79, 0.0, 11.29], [-1.89, 7.65, 12.35], [-1.89, 9.84, 13.7], [-1.89, 7.65, 14.75], [-1.89, -1.09, 15.31], [-1.89, 7.65, 17.02], [-1.89, -1.09, 17.58], [-3.79, 6.56, 18.62], [-1.87, -1.09, 20.01], [-3.73, -0.01, 21.03], [-1.87, 7.65, 21.59], [-1.92, 9.76, 23.53], [-1.84, 7.57, 23.79], [-2.49, -1.39, 25.81], [-0.68, 3.17, 46.35], [-4.99, 0.37, 44.29], [-1.08, 3.58, 44.93], [-0.92, 0.11, 44.65], [-1.93, 4.99, 44.7], [-2.11, 2.49, 44.13], [-3.04, 7.3, 44.19], [-3.46, 0.24, 44.04], [-7.39, -2.95, 43.83], [-2.0, 0.98, 43.76], [-5.86, -2.54, 43.76], [-1.59, 0.62, 42.24], [-2.5, 5.62, 42.23], [-2.96, 5.79, 40.69], [-2.02, 0.87, 40.69], [-3.81, 7.16, 40.59], [-2.86, 2.25, 40.59], [-2.99, -0.31, 40.18], [-6.77, -3.59, 40.18], [-1.63, 5.79, 39.78], [-0.68, 0.88, 39.78], [-2.96, -1.84, 39.68], [-6.74, -5.12, 39.68], [-2.45, -1.92, 38.15], [-3.4, 3.0, 38.15], [-3.84, 3.25, 36.62], [-2.9, -1.67, 36.62], [-7.52, -3.57, 36.53], [-3.74, -0.29, 36.53], [-8.6, -1.21, 36.12], [-7.65, -6.13, 36.12], [-2.51, 3.26, 35.71], [-3.46, 8.18, 35.71], [-1.0, 3.82, 35.62], [-1.94, 8.74, 35.62], [-8.06, -2.82, 34.09], [-4.28, 0.46, 34.09], [-4.72, 0.71, 32.56], [-0.94, 3.99, 32.56], [-0.83, 0.45, 32.46], [-1.78, 5.37, 32.46], [-1.91, 2.81, 32.05], [-2.85, 7.73, 32.05], [-3.39, 0.71, 31.66], [-7.18, -2.56, 31.66], [-1.88, 1.28, 31.54], [-5.67, -2.0, 31.52], [-1.44, 1.18, 30.0], [-2.29, 6.2, 30.03], [-2.69, 6.12, 28.48], [-1.92, 1.28, 28.46], [-3.32, 7.52, 27.95], [-2.88, 2.54, 28.25], [-2.78, -0.05, 28.06], [-6.41, -3.41, 27.76], [-4.08, -2.28, 27.61], [-0.61, 1.27, 27.52], [-2.7, -1.51, 27.44], [-6.57, -5.02, 27.46], [-3.48, 3.84, 25.98], [-5.42, 4.8, 46.35], [-2.15, 8.56, 44.29], [-5.82, 5.22, 44.93], [-5.65, 1.75, 44.65], [-4.77, -3.21, 44.7], [-6.84, 4.13, 44.13], [-5.88, -0.89, 44.19], [-8.19, 1.88, 44.04], [-4.55, 5.25, 43.83], [-6.74, 2.62, 43.76], [-3.02, 5.66, 43.76], [-6.32, 2.26, 42.24], [-5.34, -2.58, 42.23], [-5.8, -2.41, 40.69], [-6.75, 2.51, 40.69], [-6.65, -1.03, 40.59], [-7.59, 3.88, 40.59], [-7.72, 1.33, 40.18], [-3.93, 4.61, 40.18], [-4.47, -2.4, 39.78], [-5.42, 2.52, 39.78], [-7.69, -0.2, 39.68], [-3.9, 3.08, 39.68], [-7.18, -0.28, 38.15], [-6.24, -5.2, 38.15], [-6.68, -4.95, 36.62], [-7.63, -0.03, 36.62], [-4.68, 4.63, 36.53], [-8.47, 1.35, 36.53], [-3.87, -2.85, 36.12], [-4.81, 2.07, 36.12], [-7.24, 4.9, 35.71], [-6.3, -0.02, 35.71], [-5.73, 5.46, 35.62], [-4.78, 0.54, 35.62], [-5.22, 5.38, 34.09], [-9.01, 2.1, 34.09], [-1.88, 8.91, 32.56], [-5.67, 5.63, 32.56], [-5.56, 2.09, 32.46], [-4.62, -2.83, 32.46], [-6.64, 4.45, 32.05], [-5.69, -0.47, 32.05], [-8.12, 2.36, 31.65], [-4.33, 5.64, 31.65], [-6.6, 2.92, 31.57], [-2.82, 6.2, 31.55], [-6.0, 2.76, 30.09], [-5.3, -2.15, 29.94], [-5.54, -2.19, 28.33], [-6.64, 2.89, 28.63], [-6.24, -0.8, 27.86], [-7.69, 4.1, 28.71], [-7.47, 1.52, 28.33], [-3.77, 4.95, 28.31], [-1.3, 5.93, 27.66], [-5.42, 3.01, 27.59], [-7.48, 0.15, 27.52], [-3.88, 3.55, 27.46], [-7.85, 4.18, 26.15]], "relaxed_positions_A": [[-3.78, -2.18, 7.41], [-5.68, -1.09, 8.47], [-5.68, -3.28, 9.04], [-5.68, -1.09, 10.73], [-7.57, 0.0, 11.29], [-3.79, -2.19, 12.35], [-3.79, 0.0, 13.7], [-3.79, -2.19, 14.75], [-5.68, -1.09, 15.31], [-3.79, -2.19, 17.02], [-5.68, -1.09, 17.58], [-5.68, -3.28, 18.62], [-5.69, -1.09, 19.98], [-7.51, 0.02, 21.01], [-3.82, -2.23, 21.53], [-3.64, -0.11, 23.21], [-3.89, -2.22, 23.78], [-5.65, -1.16, 24.85], [-5.68, 1.1, 7.41], [-7.57, 2.19, 8.47], [-7.57, 0.0, 9.04], [-7.57, 2.19, 10.73], [-0.0, 0.0, 11.29], [-5.68, 1.09, 12.35], [-5.68, 3.28, 13.7], [-5.68, 1.09, 14.75], [-7.57, 2.19, 15.31], [-5.68, 1.09, 17.02], [-7.57, 2.19, 17.58], [-7.57, 0.0, 18.62], [-7.54, 2.18, 20.01], [-9.45, 3.29, 21.08], [-5.58, 1.08, 21.61], [-5.72, 3.17, 23.48], [-5.5, 0.98, 23.89], [-7.33, 0.6, 25.97], [-1.89, 1.1, 7.41], [-3.79, 2.19, 8.47], [-3.78, 0.0, 9.04], [-3.79, 2.19, 10.73], [-5.68, 3.28, 11.29], [-1.89, 1.09, 12.35], [-1.89, 3.28, 13.7], [-1.89, 1.09, 14.75], [-3.79, 2.19, 15.31], [-1.89, 1.09, 17.02], [-3.79, 2.19, 17.58], [-3.79, 0.0, 18.62], [-3.77, 2.19, 20.0], [-5.7, 3.27, 21.13], [-1.83, 1.12, 21.62], [-2.02, 3.31, 23.27], [-1.89, 1.22, 23.89], [-3.71, 1.37, 25.21], [-3.78, 4.38, 7.41], [-5.68, 5.46, 8.47], [-5.68, 3.28, 9.04], [-5.68, 5.47, 10.73], [-5.68, -3.28, 11.29], [-3.79, 4.37, 12.35], [-3.79, 6.56, 13.7], [-3.79, 4.37, 14.75], [-5.68, 5.46, 15.31], [-3.79, 4.37, 17.02], [-5.68, 5.46, 17.58], [-5.68, 3.28, 18.62], [-5.72, 5.44, 19.97], [-5.72, -3.31, 21.01], [-3.87, 4.42, 21.61], [-3.78, 6.71, 23.32], [-3.83, 4.49, 23.99], [-5.7, 5.61, 24.83], [-7.57, 4.38, 7.41], [-7.57, -4.37, 8.47], [-9.46, 3.28, 9.04], [-7.57, -4.37, 10.73], [-1.89, 3.28, 11.29], [-7.57, 4.37, 12.35], [-5.68, -3.28, 13.7], [-7.57, 4.37, 14.75], [-7.57, -4.37, 15.31], [-7.57, 4.37, 17.02], [-7.57, -4.37, 17.58], [-9.47, 3.28, 18.62], [-7.58, -4.37, 19.99], [-1.96, 3.32, 21.04], [-7.59, 4.34, 21.64], [-5.75, -3.26, 23.24], [-7.59, 4.48, 24.03], [-7.71, -4.17, 24.8], [-7.57, -2.18, 7.41], [-1.89, 5.46, 8.47], [-1.89, 3.28, 9.04], [-1.89, 5.47, 10.73], [-3.79, 6.56, 11.29], [-7.57, -2.19, 12.35], [-7.57, 0.0, 13.7], [-7.57, -2.19, 14.75], [-1.89, 5.46, 15.31], [-7.57, -2.19, 17.02], [-1.89, 5.46, 17.58], [-1.89, 3.28, 18.62], [-1.91, 5.47, 19.98], [-3.81, 6.56, 21.02], [-7.62, -2.15, 21.6], [-7.48, 0.11, 23.27], [-7.62, -2.14, 23.82], [-1.8, 5.58, 24.77], [-1.89, 7.65, 7.41], [-1.89, -1.09, 8.47], [-3.78, 6.56, 9.04], [-1.89, -1.09, 10.73], [-3.79, 0.0, 11.29], [-1.89, 7.65, 12.35], [-1.89, 9.84, 13.7], [-1.89, 7.65, 14.75], [-1.89, -1.09, 15.31], [-1.89, 7.65, 17.02], [-1.89, -1.09, 17.58], [-3.79, 6.56, 18.62], [-1.87, -1.08, 20.0], [-3.73, -0.01, 21.01], [-1.87, 7.65, 21.57], [-1.92, 9.76, 23.5], [-1.84, 7.58, 23.76], [-2.48, -1.39, 25.82], [-0.68, 3.15, 46.35], [-4.99, 0.36, 44.29], [-1.08, 3.57, 44.93], [-0.92, 0.1, 44.65], [-1.93, 4.98, 44.69], [-2.11, 2.48, 44.13], [-3.04, 7.29, 44.18], [-3.45, 0.23, 44.04], [-7.39, -2.96, 43.83], [-2.0, 0.97, 43.75], [-5.86, -2.55, 43.75], [-1.59, 0.61, 42.24], [-2.5, 5.61, 42.22], [-2.96, 5.78, 40.69], [-2.02, 0.86, 40.69], [-3.81, 7.15, 40.59], [-2.86, 2.23, 40.59], [-2.99, -0.32, 40.18], [-6.77, -3.6, 40.18], [-1.63, 5.78, 39.77], [-0.68, 0.87, 39.77], [-2.96, -1.85, 39.68], [-6.74, -5.13, 39.68], [-2.45, -1.93, 38.15], [-3.4, 2.99, 38.15], [-3.84, 3.24, 36.62], [-2.9, -1.68, 36.62], [-7.52, -3.58, 36.52], [-3.74, -0.3, 36.52], [-8.6, -1.22, 36.12], [-7.65, -6.14, 36.12], [-2.51, 3.25, 35.71], [-3.45, 8.17, 35.71], [-1.0, 3.81, 35.61], [-1.94, 8.73, 35.61], [-8.06, -2.83, 34.08], [-4.28, 0.45, 34.08], [-4.72, 0.7, 32.55], [-0.94, 3.98, 32.55], [-0.83, 0.44, 32.46], [-1.78, 5.36, 32.46], [-1.9, 2.8, 32.05], [-2.85, 7.72, 32.05], [-3.38, 0.7, 31.65], [-7.18, -2.57, 31.65], [-1.88, 1.27, 31.54], [-5.67, -2.01, 31.52], [-1.44, 1.17, 29.99], [-2.29, 6.19, 30.03], [-2.7, 6.11, 28.49], [-1.92, 1.28, 28.45], [-3.33, 7.53, 27.97], [-2.86, 2.55, 28.24], [-2.79, -0.04, 28.05], [-6.41, -3.41, 27.76], [-4.09, -2.28, 27.61], [-0.61, 1.27, 27.52], [-2.7, -1.5, 27.45], [-6.57, -5.02, 27.45], [-3.48, 3.85, 25.97], [-5.42, 4.79, 46.35], [-2.15, 8.55, 44.29], [-5.82, 5.21, 44.93], [-5.65, 1.74, 44.65], [-4.77, -3.22, 44.69], [-6.84, 4.12, 44.13], [-5.88, -0.91, 44.18], [-8.19, 1.87, 44.04], [-4.55, 5.24, 43.83], [-6.74, 2.61, 43.75], [-3.02, 5.65, 43.75], [-6.32, 2.25, 42.24], [-5.34, -2.59, 42.22], [-5.8, -2.42, 40.69], [-6.75, 2.5, 40.69], [-6.64, -1.04, 40.59], [-7.59, 3.87, 40.59], [-7.72, 1.32, 40.18], [-3.93, 4.6, 40.18], [-4.47, -2.41, 39.77], [-5.42, 2.51, 39.77], [-7.69, -0.21, 39.68], [-3.9, 3.07, 39.68], [-7.18, -0.29, 38.15], [-6.24, -5.21, 38.15], [-6.68, -4.96, 36.62], [-7.63, -0.04, 36.62], [-4.68, 4.62, 36.52], [-8.47, 1.34, 36.52], [-3.87, -2.86, 36.12], [-4.81, 2.06, 36.12], [-7.24, 4.89, 35.71], [-6.29, -0.03, 35.71], [-5.73, 5.45, 35.61], [-4.78, 0.53, 35.61], [-5.22, 5.37, 34.08], [-9.01, 2.09, 34.08], [-1.88, 8.9, 32.55], [-5.67, 5.62, 32.55], [-5.56, 2.08, 32.46], [-4.62, -2.84, 32.46], [-6.64, 4.44, 32.05], [-5.69, -0.48, 32.05], [-8.12, 2.35, 31.65], [-4.33, 5.63, 31.64], [-6.6, 2.91, 31.56], [-2.82, 6.19, 31.55], [-6.0, 2.74, 30.09], [-5.29, -2.16, 29.94], [-5.54, -2.2, 28.34], [-6.63, 2.88, 28.62], [-6.25, -0.8, 27.88], [-7.69, 4.1, 28.71], [-7.48, 1.52, 28.32], [-3.78, 4.96, 28.3], [-1.31, 5.93, 27.65], [-5.41, 3.0, 27.59], [-7.48, 0.14, 27.53], [-3.88, 3.56, 27.45], [-7.86, 4.19, 26.14]], "largest_force_eV_per_A": 0.023}, "notes_on_the_results": {"warnings": ["Alone, the slab of SiO₂ has states deep in its gap, as a face that isn't fully reconstructed does. Its bare levels, the dipole and the work may therefore be far from a real surface's, and so may the line-up where the crystals hardly bond.", "The joined cell has rearranged, moving an atom of F in YOF by 1.9 Å, and another search could end elsewhere.", "The crystals have begun to react or mix, and the values include that. These atoms have lost at least half of their shortest bonds to their own crystal, and are bonded to the other: 1 F of YOF (from Y to Si).", "Alone, the slab of SiO₂ has rearranged, moving an atom of Si by 2.0 Å. Its bare levels are that slab's, and the work is measured against it."]}, "run_times": ["structure search with the learned potential PET-MAD and D3 (246 atoms): 1,278 s on 16 vCPUs (AMD EPYC).", "r²SCAN+rVV10 potentials and edges of a bulk crystal in our DFT code, 2 runs (6 atoms): 6 to 11 s each on 16 vCPUs (AMD EPYC).", "HSE06 band edges of a bulk crystal in our DFT code, 2 runs (6 atoms): 8 to 9 s each on 16 vCPUs (AMD EPYC).", "r²SCAN+rVV10 relaxation of a slab in our DFT code, 5 runs (120 to 246 atoms): 114 to 482 s each on 16 vCPUs (AMD EPYC, Intel Xeon).", "r²SCAN+rVV10 single point of a slab in our DFT code, 2 runs (246 atoms): 297 to 298 s each on 60 vCPUs (Intel Xeon).", "r²SCAN+rVV10 single point of a slab in our DFT code, 3 runs (120 to 126 atoms): 94 to 138 s each on 16 vCPUs (AMD EPYC)."]}